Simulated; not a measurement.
{"material": "Fddd TiSi₂(001) on P6₃/m Ba₄Ta₂O₉(0001)", "family": "metals on semiconductors and insulators", "design": {"substrate": "Ba4Ta2O9", "film": "TiSi2", "fit": 1}, "method": "One abrupt interface between two stoichiometric slabs in vacuum, at 0 K, with the film strained to the substrate. Indices are on the axes of each space group's standard setting. Each crystal was relaxed beforehand in r²SCAN+rVV10 in VASP. The learned potential PET-MAD ranked its faces and endings, and with D3 chose the arrangement, and but for magnetic metals and some other magnets set the film's thinning and inner displacements and each slab's far face, which DFT holds as they are. r²SCAN+rVV10 in our DFT code (PAW, 480 eV, dipole correction) relaxed up to 6 Å on each side of the interface, and the same atoms of each slab alone, for up to three pairs of endings. The values are those of the pair with the highest work of separation less the cost of its two cuts, which is the potential's less what the bare slabs gain in DFT. Band edges are those of the unstrained bulk crystals in HSE06, plus any spin–orbit shift from r²SCAN in VASP, lined up by the atoms' potentials in each slab's middle, and followed to the interface along any field there.", "check_against_measurements": {"summary": "The barriers were compared with published measurements on 249 pairs, whatever face was measured and with a pair's two barriers related by its measured gap, and were 0.45 eV off for electrons and 0.53 for holes (root mean square), with the largest misses on wide gaps. Their differences between two substrates under one metal beat predicting none, though for electrons only narrowly without the gaps of over 5 eV, but those between two metals on one substrate didn't: they were 0.44 eV off against 0.38, though 70% of those measured at 0.2 eV or more had the right sign. The works were compared with those of 62 pairs, mostly from liquid drops on ceramics or glass and then raised by 28% (the median by which the solid metals' calculated surface energies exceed their liquids' measured surface tensions), and were 0.76 J/m² too high on average, most of all on nitrides, SiC and diamond, and their differences were worse than predicting none (1.04 against 0.54 J/m²). The dipole is unchecked. Where two metals' barriers were calculated to differ by 0.65 eV or more, the measured difference was typically a third of that, so a ranking of metals is the calculation's, and may not hold in real contacts. The 25 electron barriers that were calculated at 0.6 eV or less, with 1.5 eV or more for holes, were 0.5 eV too low on average. About a fifth of the library was added after this comparison: most of its magnets, ordered alloys and semimetals, every crystal of over 24 atoms, and those with Pr, Nd or a noble gas. Eleven electron barriers with those metals, seven of them Cr's, were then 0.77 eV off, or 0.43 without Cr on BN, which was 2.2 eV too low. Three more were stopped unfinished.", "properties": {"electron barrier": {"bar": "missed, with an error in a change of substrate of 0.63 eV, against a bar of 0.40 and 1.31 for predicting no change", "least_change_taken_as_resolved": "0.65 eV"}, "hole barrier": {"bar": "missed, with an error in a change of substrate of 0.80 eV, against a bar of 0.40 and 1.71 for predicting no change", "least_change_taken_as_resolved": "0.8 eV"}}, "failed": {"a barrier's change between two metals on one substrate": "an error of 0.44 eV, against a bar of 0.40 and 0.38 for predicting no change", "work of separation": "an error in a change of 1.04 J/m², against a bar of 0.45 and 0.54 for predicting no change"}}, "known_limit": "Against measurements of liquid metals on crystals with a gap, this method's works of separation did worse than predicting no change. They are those of ideal, clean faces, and can be many times the measured ones, above all on diamond, SiC and nitrides.", "warnings": ["Only those faces of Ba₄Ta₂O₉ that have small cells were tried, so it may have one of lower energy.", "Nothing tests how far the two crystals would react in time, or whether this interface could be grown. Other faces, endings or oxygen contents can give very different values."], "caution": "Some of these results are doubtful; see the notes after them.", "substrate": {"formula": "Ba4Ta2O9", "space_group": "P6_3/m", "lattice_lengths_A": [6.069, 6.069, 16.417], "face": "(0001)", "cells_in_the_ending": 2, "outer_planes_before_relaxing": "Ba, O₆ at 1.8 Å, Ba₂ at 2.2 Å, Ta₂ at 2.6 Å", "on_the_relaxed_bare_face": "each element's outermost atom lies at a depth of 0.0 Å for Ba, 1.3 Å for O and 2.3 Å for Ta", "hse06_gap_eV": 5.6, "r2scan_rvv10_gap_without_spin_orbit_coupling_eV": 4.56, "spin_orbit_coupling_included": true, "bare_ionisation_energy_eV": 4.29, "bare_electron_affinity_eV": -1.31}, "film": {"formula": "TiSi2", "space_group": "Fddd", "lattice_lengths_A": [4.777, 8.226, 8.508], "face": "(001)", "cells_in_the_ending": 1, "outer_planes_before_relaxing": "TiSi₂, TiSi₂ at 2.1 Å", "on_the_relaxed_bare_face": "each element's outermost atom lies at a depth of 0.0 Å for Ti and 0.1 Å for Si", "note": "The lattice lengths are the unstrained crystal's, and the bare levels the strained film's.", "bare_work_function_eV": 3.82}, "fit": "7 cells of TiSi₂(001) on 4 of Ba₄Ta₂O₉(0001), with [210] along [1-210], in 127.6 Å² and 306 atoms; the film is strained by −3.4% and −4.0% in the plane and +1.9% along its normal", "values": {"electron_barrier_eV": 4.65, "hole_barrier_eV": 0.95, "work_of_separation_J_per_m2": 0.24, "shortest_distance_across_A": 3.38, "interface_dipole_eV": 0.48}, "standard_errors": {}, "definitions": {"electron_barrier_eV": "The substrate's conduction edge less the Fermi level.", "hole_barrier_eV": "The Fermi level less the substrate's valence edge.", "work_of_separation_J_per_m2": "The energy to part the interface into two relaxed slabs, with the film still strained.", "shortest_distance_across_A": "The shortest distance between an atom of the substrate and one of the film.", "interface_dipole_eV": "How far joining raises the film's levels against the substrate's, from where a common vacuum level puts them."}, "search": ["the learned potential PET-MAD, with D3's dispersion, relaxed 48 placings, and has a work of separation of 0.37 J/m² for this one", "Ba₄Ta₂O₉(0001) is made neutral by a partly filled outer plane, and ends, before relaxing and in 2 cells of its face, in Ba, O₆ at 1.8 Å, Ba₂ at 2.2 Å, Ta₂ at 2.6 Å", "TiSi₂ ends, before relaxing and in one cell of its face, in TiSi₂, TiSi₂ at 2.1 Å"], "other_endings": [], "bonding": "shortest distance across 3.38 Å (Si–Ba, the film's atom first); contacts within 1.17 times their covalent radii and 0.7 Å of both atoms' shortest: Si–Ba 3.1 per nm² at 3.38–3.73 Å, Ti–Ba 2.4 per nm² at 3.74–4.06 Å", "structure": {"cell_A": [[6.069, 10.513, 0.0], [-12.139, 0.0, 0.0], [0.0, 0.0, 51.2]], "symbols": "Ba O O O O O O Ba Ba Ta Ta Ba O O O Ba O O O Ta Ta Ba Ba O O O O O O Ba Ba O O O O O O Ba Ba Ta Ta Ba O O O Ba O O O Ta Ta Ba Ba O O O O O O Ba Ba O O O O O O Ba Ba Ta Ta Ba O O O Ba O O O Ta Ta Ba Ba O O O O O O Ba Ba O O O O O O Ba Ba Ta Ta Ba O O O Ba O O O Ta Ta Ba Ba O O O O O O Ba Ba O O O O O O Ba Ba Ta Ta Ba O O O Ba O O O Ta Ta Ba Ba O O O O O O Ba Ba O O O O O O Ba Ba Ta Ta Ba O O O Ba O O O Ta Ta Ba Ba O O O O O O Ba Ti Si Si Ti Si Si Ti Si Si Ti Si Si Ti Si Si Ti Si Si Ti Si Si Ti Si Si Ti Si Si Ti Si Si Ti Si Si Ti Si Si Ti Si Si Ti Si Si Ti Si Si Ti Si Si Ti Si Si Ti Si Si Ti Si Si Ti Si Si Ti Si Si Ti Si Si Ti Si Si Ti Si Si Ti Si Si Ti Si Si Ti Si Si Ti Si Si Ti Si Si Ti Si Si Ti Si Si Ti Si Si Ti Si Si Ti Si Si Ti Si Si Ti Si Si Ti Si Si Ti Si Si Ti Si Si Ti Si Si Ti Si Si Ti Si Si", "substrate_atoms": 180, "positions_from_the_learned_potential_A": [[0.04, 10.47, 6.59], [-1.27, 9.13, 8.06], [-4.06, 10.03, 7.9], [-3.46, 7.18, 8.1], [-4.52, 4.03, 8.12], [-1.31, 4.54, 8.15], [-0.36, 1.76, 8.07], [-3.04, 1.91, 8.54], [-6.03, 6.81, 8.42], [-2.98, 8.76, 8.91], [-6.09, 3.47, 8.93], [-6.07, 0.0, 10.5], [-4.47, 8.31, 10.37], [-2.72, 10.29, 10.4], [-1.85, 7.77, 10.4], [-3.03, 5.26, 10.24], [-1.46, 2.93, 10.45], [-5.81, 5.0, 10.41], [-4.89, 2.47, 10.43], [-3.03, 8.76, 11.9], [-6.07, 3.5, 11.9], [-3.03, 1.75, 12.34], [-6.07, 7.01, 12.34], [-3.45, 7.12, 12.74], [-1.4, 9.22, 12.74], [-4.25, 9.94, 12.74], [-0.42, 1.86, 12.74], [-4.44, 3.97, 12.74], [-1.21, 4.69, 12.74], [-6.07, 0.0, 14.52], [-3.03, 5.26, 14.52], [-2.62, 3.39, 16.29], [-4.66, 1.29, 16.29], [-1.82, 0.57, 16.29], [-5.65, 8.65, 16.29], [-1.63, 6.55, 16.29], [-4.85, 5.83, 16.29], [-3.03, 8.76, 16.69], [-6.07, 3.5, 16.69], [-3.03, 1.75, 17.13], [-6.07, 7.01, 17.13], [-6.07, 0.0, 18.62], [-1.58, 2.26, 18.62], [-3.32, 0.23, 18.62], [-4.2, 2.76, 18.62], [-3.03, 5.26, 18.62], [-4.61, 7.52, 18.62], [-0.29, 5.49, 18.62], [-1.17, 8.02, 18.62], [-3.03, 1.75, 20.11], [-6.07, 7.01, 20.11], [-3.03, 8.76, 20.55], [-6.07, 3.5, 20.55], [-4.66, 1.29, 20.95], [-1.82, 0.57, 20.95], [-2.62, 3.39, 20.95], [-1.63, 6.55, 20.95], [-4.85, 5.83, 20.95], [-5.65, 8.65, 20.95], [-6.07, 0.0, 22.72], [-3.03, 5.26, 22.72], [-1.4, 9.22, 24.5], [-4.25, 9.94, 24.5], [-3.45, 7.12, 24.5], [-4.44, 3.97, 24.5], [-1.21, 4.69, 24.5], [-0.42, 1.86, 24.5], [-3.03, 1.75, 24.9], [-6.07, 7.01, 24.9], [-3.04, 8.76, 25.35], [-6.07, 3.5, 25.37], [-6.06, 0.02, 27.01], [-4.5, 8.21, 26.78], [-2.77, 10.26, 26.83], [-1.86, 7.74, 26.8], [-3.04, 5.26, 26.77], [-1.43, 3.04, 26.87], [-5.75, 5.03, 26.82], [-4.89, 2.5, 26.83], [-3.06, 8.73, 28.32], [-6.01, 3.51, 28.35], [-3.0, 1.56, 28.89], [-6.08, 7.17, 28.73], [-3.42, 7.02, 29.12], [-1.49, 9.27, 29.15], [-4.35, 9.82, 29.09], [-0.42, 1.92, 29.17], [-4.31, 3.86, 29.16], [-1.0, 4.79, 29.32], [-2.96, 5.21, 30.69], [-6.03, 10.47, 6.59], [4.8, 9.13, 8.06], [2.01, 10.03, 7.9], [2.61, 7.18, 8.1], [1.55, 4.03, 8.12], [-7.38, 4.54, 8.15], [-6.43, 1.76, 8.07], [-9.11, 1.91, 8.54], [0.04, 6.81, 8.42], [3.09, 8.76, 8.91], [-0.02, 3.47, 8.93], [-0.0, 0.0, 10.5], [1.6, 8.31, 10.37], [3.35, 10.29, 10.4], [4.21, 7.77, 10.4], [-9.1, 5.26, 10.24], [-7.53, 2.93, 10.45], [0.26, 5.0, 10.41], [1.18, 2.47, 10.43], [3.03, 8.76, 11.9], [-0.0, 3.5, 11.9], [-9.1, 1.75, 12.34], [-0.0, 7.01, 12.34], [2.62, 7.12, 12.74], [4.66, 9.22, 12.74], [1.82, 9.94, 12.74], [-6.48, 1.86, 12.74], [1.63, 3.97, 12.74], [-7.28, 4.69, 12.74], [0.0, 0.0, 14.52], [3.03, 5.26, 14.52], [-8.69, 3.39, 16.29], [-10.73, 1.29, 16.29], [-7.89, 0.57, 16.29], [0.42, 8.65, 16.29], [-7.7, 6.55, 16.29], [1.21, 5.83, 16.29], [3.03, 8.76, 16.69], [-0.0, 3.5, 16.69], [-9.1, 1.75, 17.13], [-0.0, 7.01, 17.13], [0.0, 0.0, 18.62], [-7.64, 2.26, 18.62], [-9.39, 0.23, 18.62], [-10.27, 2.76, 18.62], [3.03, 5.26, 18.62], [1.46, 7.52, 18.62], [-6.36, 5.49, 18.62], [-7.24, 8.02, 18.62], [-9.1, 1.75, 20.11], [-0.0, 7.01, 20.11], [3.03, 8.76, 20.55], [-0.0, 3.5, 20.55], [-10.73, 1.29, 20.95], [-7.89, 0.57, 20.95], [-8.69, 3.39, 20.95], [-7.7, 6.55, 20.95], [1.21, 5.83, 20.95], [0.42, 8.65, 20.95], [0.0, 0.0, 22.72], [3.03, 5.26, 22.72], [4.66, 9.22, 24.5], [1.82, 9.94, 24.5], [2.62, 7.12, 24.5], [1.63, 3.97, 24.5], [-7.28, 4.69, 24.5], [-6.48, 1.86, 24.5], [-9.1, 1.75, 24.9], [-0.0, 7.01, 24.9], [3.04, 8.76, 25.35], [0.0, 3.5, 25.37], [0.0, 0.01, 27.02], [1.57, 8.2, 26.79], [3.3, 10.26, 26.82], [4.21, 7.73, 26.8], [-9.1, 5.25, 26.77], [-7.5, 3.04, 26.85], [0.31, 5.04, 26.82], [1.17, 2.5, 26.83], [3.01, 8.74, 28.32], [0.06, 3.5, 28.35], [-9.06, 1.56, 28.85], [-0.0, 7.18, 28.72], [2.66, 7.04, 29.16], [4.59, 9.29, 29.11], [1.72, 9.83, 29.08], [-6.5, 1.92, 29.14], [1.78, 3.86, 29.12], [-7.11, 4.79, 29.26], [-9.07, 5.2, 30.67], [1.46, 6.21, 44.61], [2.29, 8.74, 44.5], [-0.24, 8.18, 44.51], [3.19, 7.71, 42.38], [1.49, 9.74, 42.39], [0.56, 7.19, 42.39], [1.02, 8.46, 40.24], [-1.62, 7.96, 40.23], [3.67, 8.97, 40.23], [-0.71, 6.96, 38.09], [1.94, 7.47, 38.11], [0.11, 9.46, 38.09], [1.45, 6.21, 35.99], [2.3, 8.69, 35.94], [-0.24, 8.23, 35.93], [-1.11, 9.23, 33.69], [1.52, 9.64, 33.83], [0.61, 7.21, 33.8], [-9.81, 1.7, 44.61], [-8.98, 4.24, 44.5], [0.63, 3.67, 44.51], [-8.08, 3.2, 42.38], [2.36, 5.23, 42.39], [1.43, 2.68, 42.39], [1.89, 3.96, 40.24], [-0.76, 3.45, 40.23], [-7.61, 4.46, 40.23], [0.15, 2.45, 38.09], [-9.35, 2.96, 38.1], [0.98, 4.94, 38.11], [-9.83, 1.71, 35.94], [-9.0, 4.19, 35.95], [0.6, 3.74, 35.94], [-0.29, 4.72, 33.73], [2.34, 5.25, 33.87], [1.37, 2.75, 33.81], [-2.01, 3.2, 44.61], [-1.18, 5.74, 44.5], [-3.71, 5.17, 44.51], [-0.28, 4.71, 42.38], [-1.98, 6.73, 42.39], [-2.91, 4.18, 42.39], [-2.45, 5.46, 40.24], [-5.09, 4.95, 40.23], [0.2, 5.96, 40.23], [-4.18, 3.95, 38.09], [-1.54, 4.47, 38.1], [-3.36, 6.45, 38.1], [-2.02, 3.21, 35.98], [-1.19, 5.69, 35.93], [-3.71, 5.23, 35.96], [-4.62, 6.2, 33.78], [-1.98, 6.72, 33.8], [-2.91, 4.17, 33.85], [-2.88, 7.71, 44.61], [-2.05, 10.24, 44.5], [-4.57, 9.68, 44.51], [-1.14, 9.21, 42.38], [-8.92, 0.73, 42.39], [-3.78, 8.69, 42.39], [-3.31, 9.96, 40.24], [-5.96, 9.46, 40.23], [-0.67, 10.47, 40.23], [-5.04, 8.46, 38.09], [-2.4, 8.97, 38.1], [-10.3, 0.44, 38.09], [-2.87, 7.71, 35.96], [-2.04, 10.19, 35.93], [-4.58, 9.73, 35.92], [-11.55, 0.2, 33.68], [-8.92, 0.63, 33.82], [-3.75, 8.72, 33.8], [4.93, 9.21, 44.61], [-0.31, 1.23, 44.5], [-2.84, 0.67, 44.51], [-11.55, 0.2, 42.38], [-1.11, 2.23, 42.39], [4.03, 10.19, 42.39], [-1.58, 0.95, 40.24], [-4.23, 0.45, 40.23], [-11.07, 1.46, 40.23], [2.76, 9.96, 38.09], [5.4, 10.47, 38.09], [-2.49, 1.94, 38.11], [4.92, 9.21, 35.94], [-0.32, 1.19, 35.92], [-2.86, 0.73, 35.94], [-3.79, 1.68, 33.72], [-1.15, 2.21, 33.81], [4.02, 10.3, 33.83], [-5.48, 0.2, 44.61], [-4.65, 2.73, 44.5], [-7.17, 2.17, 44.51], [-3.74, 1.7, 42.38], [-5.45, 3.73, 42.39], [-6.38, 1.18, 42.39], [-5.92, 2.45, 40.24], [-8.56, 1.95, 40.23], [-3.27, 2.96, 40.23], [-7.65, 0.95, 38.09], [-5.01, 1.46, 38.09], [-6.83, 3.44, 38.1], [-5.49, 0.2, 35.94], [-4.66, 2.69, 35.93], [-7.2, 2.23, 35.95], [-8.14, 3.18, 33.77], [-5.47, 3.71, 33.8], [-6.42, 1.27, 33.83], [-6.35, 4.7, 44.61], [-5.51, 7.24, 44.5], [-8.04, 6.68, 44.51], [-4.61, 6.21, 42.38], [-6.31, 8.23, 42.39], [-7.24, 5.68, 42.39], [-6.78, 6.96, 40.24], [2.71, 6.45, 40.23], [-4.14, 7.47, 40.23], [-8.52, 5.46, 38.09], [-5.87, 5.97, 38.11], [4.45, 7.96, 38.09], [-6.35, 4.71, 35.97], [-5.51, 7.18, 35.95], [-8.05, 6.73, 35.94], [3.26, 7.75, 33.74], [-6.26, 8.17, 33.84], [-7.26, 5.67, 33.8]], "relaxed_positions_A": [[0.04, 10.47, 6.59], [-1.27, 9.13, 8.06], [-4.06, 10.03, 7.9], [-3.46, 7.18, 8.1], [-4.52, 4.03, 8.12], [-1.31, 4.54, 8.15], [-0.36, 1.76, 8.07], [-3.04, 1.91, 8.54], [-6.03, 6.81, 8.42], [-2.98, 8.76, 8.91], [-6.09, 3.47, 8.93], [-6.07, 0.0, 10.5], [-4.47, 8.31, 10.37], [-2.72, 10.29, 10.4], [-1.85, 7.77, 10.4], [-3.03, 5.26, 10.24], [-1.46, 2.93, 10.45], [-5.81, 5.0, 10.41], [-4.89, 2.47, 10.43], [-3.03, 8.76, 11.9], [-6.07, 3.5, 11.9], [-3.03, 1.75, 12.34], [-6.07, 7.01, 12.34], [-3.45, 7.12, 12.74], [-1.4, 9.22, 12.74], [-4.25, 9.94, 12.74], [-0.42, 1.86, 12.74], [-4.44, 3.97, 12.74], [-1.21, 4.69, 12.74], [-6.07, 0.0, 14.52], [-3.03, 5.26, 14.52], [-2.62, 3.39, 16.29], [-4.66, 1.29, 16.29], [-1.82, 0.57, 16.29], [-5.65, 8.65, 16.29], [-1.63, 6.55, 16.29], [-4.85, 5.83, 16.29], [-3.03, 8.76, 16.69], [-6.07, 3.5, 16.69], [-3.03, 1.75, 17.13], [-6.07, 7.01, 17.13], [-6.07, 0.0, 18.62], [-1.58, 2.26, 18.62], [-3.32, 0.23, 18.62], [-4.2, 2.76, 18.62], [-3.03, 5.26, 18.62], [-4.61, 7.52, 18.62], [-0.29, 5.49, 18.62], [-1.17, 8.02, 18.62], [-3.03, 1.75, 20.11], [-6.07, 7.01, 20.11], [-3.03, 8.76, 20.55], [-6.07, 3.5, 20.55], [-4.66, 1.29, 20.95], [-1.82, 0.57, 20.95], [-2.62, 3.39, 20.95], [-1.63, 6.55, 20.95], [-4.85, 5.83, 20.95], [-5.65, 8.65, 20.95], [-6.07, 0.0, 22.72], [-3.03, 5.26, 22.72], [-1.4, 9.22, 24.5], [-4.25, 9.94, 24.5], [-3.45, 7.12, 24.5], [-4.44, 3.97, 24.5], [-1.21, 4.69, 24.5], [-0.42, 1.86, 24.5], [-3.03, 1.75, 24.9], [-6.07, 7.01, 24.9], [-3.04, 8.76, 25.33], [-6.07, 3.5, 25.35], [-6.06, 0.0, 26.96], [-4.5, 8.21, 26.78], [-2.76, 10.26, 26.84], [-1.86, 7.74, 26.81], [-3.05, 5.27, 26.71], [-1.43, 3.05, 26.89], [-5.74, 5.02, 26.82], [-4.9, 2.48, 26.84], [-3.05, 8.73, 28.32], [-6.01, 3.48, 28.33], [-2.97, 1.56, 28.79], [-6.07, 7.19, 28.69], [-3.43, 7.01, 29.1], [-1.5, 9.26, 29.19], [-4.36, 9.8, 29.1], [-0.41, 1.92, 29.18], [-4.3, 3.84, 29.14], [-0.95, 4.79, 29.35], [-2.97, 5.2, 30.58], [-6.03, 10.47, 6.59], [4.8, 9.13, 8.06], [2.01, 10.03, 7.9], [2.61, 7.18, 8.1], [1.55, 4.03, 8.12], [-7.38, 4.54, 8.15], [-6.43, 1.76, 8.07], [-9.11, 1.91, 8.54], [0.04, 6.81, 8.42], [3.09, 8.76, 8.91], [-0.02, 3.47, 8.93], [-0.0, 0.0, 10.5], [1.6, 8.31, 10.37], [3.35, 10.29, 10.4], [4.21, 7.77, 10.4], [-9.1, 5.26, 10.24], [-7.53, 2.93, 10.45], [0.26, 5.0, 10.41], [1.18, 2.47, 10.43], [3.03, 8.76, 11.9], [0.0, 3.5, 11.9], [-9.1, 1.75, 12.34], [0.0, 7.01, 12.34], [2.62, 7.12, 12.74], [4.66, 9.22, 12.74], [1.82, 9.94, 12.74], [-6.48, 1.86, 12.74], [1.63, 3.97, 12.74], [-7.28, 4.69, 12.74], [0.0, 0.0, 14.52], [3.03, 5.26, 14.52], [-8.69, 3.39, 16.29], [-10.73, 1.29, 16.29], [-7.89, 0.57, 16.29], [0.42, 8.65, 16.29], [-7.7, 6.55, 16.29], [1.21, 5.83, 16.29], [3.03, 8.76, 16.69], [0.0, 3.5, 16.69], [-9.1, 1.75, 17.13], [0.0, 7.01, 17.13], [0.0, 0.0, 18.62], [-7.64, 2.26, 18.62], [-9.39, 0.23, 18.62], [-10.27, 2.76, 18.62], [3.03, 5.26, 18.62], [1.46, 7.52, 18.62], [-6.36, 5.49, 18.62], [-7.24, 8.02, 18.62], [-9.1, 1.75, 20.11], [0.0, 7.01, 20.11], [3.03, 8.76, 20.55], [0.0, 3.5, 20.55], [-10.73, 1.29, 20.95], [-7.89, 0.57, 20.95], [-8.69, 3.39, 20.95], [-7.7, 6.55, 20.95], [1.21, 5.83, 20.95], [0.42, 8.65, 20.95], [0.0, 0.0, 22.72], [3.03, 5.26, 22.72], [4.66, 9.22, 24.5], [1.82, 9.94, 24.5], [2.62, 7.12, 24.5], [1.63, 3.97, 24.5], [-7.28, 4.69, 24.5], [-6.48, 1.86, 24.5], [-9.1, 1.75, 24.9], [0.0, 7.01, 24.9], [3.04, 8.76, 25.33], [0.0, 3.5, 25.35], [0.01, -0.0, 26.96], [1.57, 8.21, 26.79], [3.3, 10.26, 26.82], [4.2, 7.74, 26.81], [-9.1, 5.26, 26.72], [-7.5, 3.04, 26.87], [0.32, 5.03, 26.83], [1.17, 2.48, 26.83], [3.01, 8.75, 28.31], [0.07, 3.49, 28.33], [-9.07, 1.54, 28.82], [0.01, 7.18, 28.7], [2.66, 7.05, 29.17], [4.58, 9.31, 29.14], [1.72, 9.83, 29.08], [-6.52, 1.94, 29.19], [1.8, 3.84, 29.1], [-7.06, 4.81, 29.27], [-9.04, 5.18, 30.57], [1.45, 6.21, 44.64], [2.28, 8.75, 44.53], [-0.24, 8.18, 44.53], [3.19, 7.72, 42.4], [1.48, 9.74, 42.42], [0.55, 7.19, 42.42], [1.02, 8.47, 40.27], [-1.63, 7.96, 40.26], [3.66, 8.97, 40.26], [-0.72, 6.97, 38.1], [1.92, 7.48, 38.12], [0.11, 9.46, 38.11], [1.44, 6.23, 35.98], [2.27, 8.71, 35.95], [-0.25, 8.23, 35.91], [-1.14, 9.23, 33.66], [1.49, 9.71, 33.8], [0.6, 7.19, 33.76], [-9.82, 1.71, 44.64], [-8.99, 4.24, 44.53], [0.62, 3.68, 44.53], [-8.09, 3.21, 42.4], [2.35, 5.24, 42.42], [1.42, 2.69, 42.42], [1.88, 3.96, 40.27], [-0.76, 3.46, 40.26], [-7.61, 4.47, 40.26], [0.15, 2.46, 38.1], [-9.35, 2.97, 38.12], [0.98, 4.95, 38.12], [-9.82, 1.71, 35.95], [-9.0, 4.21, 35.97], [0.62, 3.72, 35.94], [-0.28, 4.71, 33.73], [2.32, 5.25, 33.86], [1.43, 2.68, 33.77], [-2.02, 3.21, 44.64], [-1.18, 5.75, 44.53], [-3.71, 5.18, 44.53], [-0.28, 4.71, 42.4], [-1.99, 6.74, 42.42], [-2.92, 4.19, 42.42], [-2.45, 5.46, 40.27], [-5.1, 4.96, 40.26], [0.19, 5.97, 40.26], [-4.19, 3.96, 38.11], [-1.55, 4.48, 38.12], [-3.35, 6.46, 38.12], [-2.01, 3.2, 35.98], [-1.19, 5.71, 35.94], [-3.71, 5.22, 35.97], [-4.61, 6.21, 33.79], [-2.01, 6.75, 33.79], [-2.88, 4.17, 33.84], [-2.88, 7.72, 44.64], [-2.05, 10.25, 44.53], [-4.58, 9.69, 44.53], [-1.15, 9.22, 42.4], [-8.92, 0.73, 42.42], [-3.78, 8.69, 42.42], [-3.32, 9.97, 40.27], [-5.97, 9.46, 40.26], [-0.68, 10.48, 40.26], [-5.05, 8.47, 38.1], [-2.41, 8.98, 38.11], [-10.3, 0.45, 38.1], [-2.89, 7.72, 35.96], [-2.06, 10.21, 35.92], [-4.58, 9.73, 35.92], [-11.57, 0.2, 33.66], [-8.94, 0.72, 33.77], [-3.75, 8.7, 33.77], [4.92, 9.22, 44.64], [-0.32, 1.24, 44.53], [-2.84, 0.68, 44.53], [-11.55, 0.21, 42.4], [-1.12, 2.23, 42.42], [4.02, 10.2, 42.42], [-1.59, 0.96, 40.27], [-4.23, 0.45, 40.26], [-11.08, 1.47, 40.26], [2.75, 9.97, 38.1], [5.39, 10.48, 38.11], [-2.49, 1.95, 38.12], [4.91, 9.22, 35.95], [-0.32, 1.2, 35.91], [-2.85, 0.72, 35.95], [-3.78, 1.71, 33.73], [-1.16, 2.24, 33.76], [4.01, 10.25, 33.8], [-5.48, 0.21, 44.64], [-4.65, 2.74, 44.53], [-7.18, 2.18, 44.53], [-3.75, 1.71, 42.4], [-5.45, 3.74, 42.42], [-6.38, 1.19, 42.42], [-5.92, 2.46, 40.27], [-8.57, 1.96, 40.26], [-3.28, 2.97, 40.26], [-7.66, 0.96, 38.1], [-5.02, 1.47, 38.11], [-6.83, 3.45, 38.12], [-5.49, 0.21, 35.96], [-4.66, 2.71, 35.94], [-7.18, 2.22, 35.96], [-8.1, 3.22, 33.77], [-5.49, 3.74, 33.78], [-6.4, 1.23, 33.8], [-6.35, 4.71, 44.64], [-5.52, 7.25, 44.53], [-8.05, 6.68, 44.53], [-4.62, 6.21, 42.4], [-6.32, 8.24, 42.42], [-7.25, 5.69, 42.42], [-6.79, 6.97, 40.27], [2.7, 6.46, 40.26], [-4.14, 7.47, 40.26], [-8.52, 5.47, 38.11], [-5.88, 5.97, 38.12], [4.45, 7.96, 38.11], [-6.35, 4.71, 35.97], [-5.53, 7.21, 35.97], [-8.05, 6.72, 35.94], [3.21, 7.73, 33.74], [-6.3, 8.2, 33.81], [-7.21, 5.68, 33.78]], "largest_force_eV_per_A": 0.043}, "notes_on_the_results": {"warnings": ["Ba₄Ta₂O₉'s bare levels, and so the dipole, are those of its partly filled plane, and may be far from a real surface's. So may the line-up, where the crystals hardly bond."]}, "run_times": ["structure search with the learned potential PET-MAD and D3 (306 atoms): 583 s on 16 vCPUs (AMD EPYC).", "r²SCAN+rVV10 potentials and edges of a bulk crystal in our DFT code (30 atoms): 9 s on 16 vCPUs (AMD EPYC).", "HSE06 band edges of a bulk crystal in our DFT code (30 atoms): 21 s on 60 vCPUs (AMD EPYC).", "r²SCAN+rVV10 relaxation of a slab in our DFT code, 3 runs (126 to 306 atoms): 154 to 1,887 s each on 16 vCPUs (AMD EPYC).", "r²SCAN+rVV10 single point of a slab in our DFT code, 3 runs (126 to 306 atoms): 34 to 367 s each on 16 vCPUs (AMD EPYC)."]}